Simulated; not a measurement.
{"material": "R-3 CaPtF₆(01-12) on R-3c AlF₃(10-11)", "family": "junctions of semiconductors and insulators", "design": {"substrate": "AlF3", "film": "CaPtF6", "fit": 1}, "method": "One abrupt interface between two stoichiometric slabs in vacuum, at 0 K, with the film strained to the substrate. Each crystal was relaxed beforehand in r²SCAN+rVV10 in VASP. The learned potential PET-MAD ranked its faces and endings, and with D3 chose the arrangement, and but for a ferromagnet set the film's thinning and inner displacements and each slab's far face, which DFT holds as they are. r²SCAN+rVV10 in our DFT code (PAW, 480 eV, dipole correction) relaxed up to 6 Å on each side of the interface, and the same atoms of each slab alone, for up to three pairs of endings. The values are those of the pair with the highest work of separation less what its two cuts cost in the potential. Band edges are those of the unstrained bulk crystals in HSE06, plus any spin–orbit shift from r²SCAN in VASP, lined up by the atoms' potentials in each slab's middle, and followed to the interface along any field there.", "check_against_measurements": {"summary": "The valence offsets were compared with published measurements on 103 pairs, whatever face was measured, and the conduction offsets on 40, many of them derived from measured gaps. They were 0.91 and 0.93 eV off (root mean square). Half of the valence offsets were within 0.38 eV, but 19 missed by over 1 eV, and the worst by 3.9 eV. Sorted afterwards, those with a face that is said to be made neutral by a partly filled plane, or with a warning of a field, did no better than predicting no change, and those with a gap of over 6 eV were about 1.2 eV off. The work and the dipole are unchecked. About a fifth of the library was added after this comparison: most of its magnets, ordered alloys and semimetals, every crystal of over 24 atoms, and those with Pr, Nd or a noble gas.", "properties": {"valence offset": {"bar": "missed, with a mean error in a change of 0.92 eV, against a bar of 0.35 and 1.76 for predicting no change", "least_change_taken_as_resolved": "0.95 eV"}, "conduction offset": {"bar": "missed, with a mean error in a change of 0.70 eV, against a bar of 0.35 and 1.42 for predicting no change", "least_change_taken_as_resolved": "0.95 eV"}}}, "known_limit": "Our DFT code often warns that a k-mesh, which is shifted off Γ, lacks the crystal's symmetry. For 107 bulk crystals with that warning, the HSE06 gaps were within 0.1 eV of VASP's. Its effect on the slabs is untested.", "warnings": ["AlF₃'s bare levels, and so the dipole, are those of its partly filled plane, and may be far from a real surface's.", "Nothing tests whether the two crystals would react, or whether this interface could be grown. Other faces, endings or oxygen contents can give very different values."], "caution": "Some of these results are doubtful; see the notes after them.", "substrate": {"formula": "AlF3", "space_group": "R-3c", "lattice_lengths_A": [4.795, 4.795, 12.48], "face": "(10-11)", "cells_in_the_ending": 2, "outer_planes_before_relaxing": "F, F₂ at 0.4 Å, Al₂ at 1.0 Å, F₂ at 1.6 Å", "hse06_gap_eV": 10.75, "spin_orbit_coupling_included": false, "bare_ionisation_energy_eV": 14.13, "bare_electron_affinity_eV": 3.39}, "film": {"formula": "CaPtF6", "space_group": "R-3", "lattice_lengths_A": [5.068, 5.068, 14.946], "face": "(01-12)", "cells_in_the_ending": 1, "outer_planes_before_relaxing": "F, F₂ at 1.1 Å, CaPt at 1.7 Å, F₂ at 2.4 Å", "hse06_gap_eV": 4.65, "spin_orbit_coupling_included": true, "bare_ionisation_energy_eV": 9.17, "bare_electron_affinity_eV": 4.52}, "fit": "3 cells of CaPtF₆(01-12) on 4 of AlF₃(10-11), with [2-1-10] along [01-1-1], in 84.1 Å² and 280 atoms; the film is strained by +0.3% and −4.5% in the plane and +1.3% along its normal", "values": {"valence_offset_eV": 2.82, "conduction_offset_eV": -3.28, "work_of_separation_J_per_m2": 0.75, "shortest_distance_across_A": 1.83, "interface_dipole_eV": -2.15, "alignment": "straddling (type I), with the lower conduction edge in CaPtF₆ and the higher valence edge in CaPtF₆"}, "standard_errors": {}, "definitions": {"valence_offset_eV": "The film's valence edge less the substrate's.", "conduction_offset_eV": "The film's conduction edge less the substrate's.", "work_of_separation_J_per_m2": "The energy to part the interface into two relaxed slabs, with the film still strained.", "shortest_distance_across_A": "The shortest distance between an atom of the substrate and one of the film.", "interface_dipole_eV": "How far joining raises the film's levels against the substrate's, from where a common vacuum level puts them."}, "search": ["the learned potential PET-MAD, with D3's dispersion, relaxed 32 placings, and has a work of separation of 0.76 J/m² for this one", "AlF₃(10-11) is made neutral by a partly filled outer plane, and ends, before relaxing and in 2 cells of its face, in F, F₂ at 0.4 Å, Al₂ at 1.0 Å, F₂ at 1.6 Å", "CaPtF₆ ends, before relaxing and in one cell of its face, in F, F₂ at 1.1 Å, CaPt at 1.7 Å, F₂ at 2.4 Å"], "other_endings": [], "bonding": "shortest distance across 1.83 Å (F–Al, the film's atom first); contacts within 1.17 times their covalent radii and 0.7 Å of both atoms' shortest: F–Al 3.6 per nm² at 1.83–1.97 Å, Ca–F 4.8 per nm² at 2.16–2.31 Å", "structure": {"cell_A": [[-2.398, 4.384, 0.0], [-14.385, -8.768, 0.0], [0.0, 0.0, 53.76]], "symbols": "F F F Al Al F F F F F F Al Al F F F F F F Al Al F F F F F F Al Al F F F F F F Al Al F F F F F F Al Al F F F F F F Al Al F F F F F F Al Al F F F F F F Al Al F F F F F F Al Al F F F F F F Al Al F F F F F F Al Al F F F F F F Al Al F F F F F F Al Al F F F F F F Al Al F F F F F F Al Al F F F F F F Al Al F F F F F F Al Al F F F F F F Al Al F F F F F F Al Al F F F F F F Ca Pt F F F F F F Ca Pt F F F F F F Ca Pt F F F F F F Ca Pt F F F F F F Ca Pt F F F F F F Ca Pt F F F F F F Ca Pt F F F F F F Ca Pt F F F F F F Ca Pt F F F F F F Ca Pt F F F F F F Ca Pt F F F F F F Ca Pt F F F F F F Ca Pt F F F F F F Ca Pt F F F F F F Ca Pt F F F", "substrate_atoms": 160, "positions_from_the_learned_potential_A": [[-0.26, 0.2, 7.06], [-2.26, 1.26, 8.34], [-4.74, 0.97, 7.15], [-7.64, -3.61, 8.58], [-4.09, 0.77, 8.63], [-8.36, 0.07, 9.16], [-3.38, -0.69, 9.19], [-7.07, -2.06, 9.16], [-4.14, 2.03, 9.79], [-1.02, -0.01, 10.06], [-5.74, 0.1, 9.6], [-2.39, -0.95, 10.69], [-7.22, -0.69, 10.33], [-3.78, -1.84, 11.21], [-15.82, -6.11, 11.11], [-7.65, 0.57, 11.52], [-2.92, 0.54, 11.55], [-6.19, -1.5, 11.67], [-3.84, 2.89, 12.06], [-4.83, -2.39, 12.52], [-2.37, 1.99, 12.52], [-5.75, 1.09, 13.11], [-0.96, 1.09, 13.11], [-4.31, -0.97, 13.51], [-1.91, 3.41, 13.51], [-5.75, -3.03, 13.91], [-3.35, 1.35, 13.91], [-7.19, -3.93, 14.5], [-4.8, 0.45, 14.5], [-1.44, -0.45, 15.08], [-6.24, -0.45, 15.08], [-5.28, 1.87, 15.48], [-7.68, -2.51, 15.48], [-3.84, -0.19, 15.88], [-8.63, -0.19, 15.88], [-2.4, -1.09, 16.47], [-7.19, -1.09, 16.47], [-3.35, 2.4, 17.05], [-5.75, -1.99, 17.05], [-1.91, 0.34, 17.45], [-6.71, 0.34, 17.45], [-3.35, -1.72, 17.85], [-8.15, -1.72, 17.85], [-4.8, -2.62, 18.44], [-2.4, 1.76, 18.44], [-6.24, -3.52, 19.02], [-3.84, 0.86, 19.02], [-2.88, 3.19, 19.42], [-5.28, -1.2, 19.42], [-1.44, 1.13, 19.82], [-6.24, 1.13, 19.82], [-7.19, -4.16, 20.41], [-4.8, 0.23, 20.41], [-8.15, -0.68, 20.99], [-3.35, -0.68, 20.99], [-6.71, -2.74, 21.39], [-4.31, 1.65, 21.39], [-0.97, -0.41, 21.78], [-5.73, -0.43, 21.79], [-2.42, -1.31, 22.38], [-7.18, -1.32, 22.41], [-3.81, -2.21, 23.07], [-1.48, 2.23, 22.88], [-7.59, 0.12, 23.38], [-2.94, 0.16, 23.26], [-6.19, -1.96, 23.79], [-3.82, 2.49, 23.75], [-4.78, -2.89, 24.46], [-2.39, 1.56, 24.25], [-5.65, 0.73, 25.12], [-0.93, 0.62, 24.63], [-4.31, -1.47, 25.51], [-1.81, 2.89, 25.33], [-8.06, 0.72, 25.75], [-3.22, 0.8, 25.61], [-0.32, -0.13, 26.09], [-4.61, 0.04, 26.37], [-3.99, 3.19, 26.45], [-5.84, -0.6, 27.36], [-7.02, -3.15, 27.61], [-7.45, -4.18, 7.06], [-9.45, -3.13, 8.34], [-11.93, -3.41, 7.15], [-0.45, 0.78, 8.58], [-11.29, -3.61, 8.63], [-15.56, -4.31, 9.16], [-10.58, -5.08, 9.19], [-14.26, -6.45, 9.16], [-11.33, -2.35, 9.79], [-8.21, -4.39, 10.06], [-12.93, -4.29, 9.6], [-9.58, -5.33, 10.69], [-14.42, -5.07, 10.33], [-10.97, -6.22, 11.21], [-8.62, -1.73, 11.11], [-14.84, -3.81, 11.52], [-10.11, -3.84, 11.55], [-13.38, -5.88, 11.67], [-11.04, -1.5, 12.06], [-12.02, -6.78, 12.52], [-9.56, -2.39, 12.52], [-12.94, -3.3, 13.11], [-8.15, -3.3, 13.11], [-11.5, -5.36, 13.51], [-9.11, -0.97, 13.51], [-12.94, -7.42, 13.91], [-10.55, -3.03, 13.91], [-14.39, -8.32, 14.5], [-11.99, -3.93, 14.5], [-8.63, -4.83, 15.08], [-13.43, -4.83, 15.08], [-12.47, -2.51, 15.48], [-14.87, -6.89, 15.48], [-11.03, -4.57, 15.88], [-15.83, -4.57, 15.88], [-9.59, -5.47, 16.47], [-14.39, -5.47, 16.47], [-10.55, -1.99, 17.05], [-12.94, -6.37, 17.05], [-9.11, -4.05, 17.45], [-13.9, -4.05, 17.45], [-10.55, -6.11, 17.85], [-15.34, -6.11, 17.85], [-11.99, -7.01, 18.44], [-9.59, -2.62, 18.44], [-13.43, -7.91, 19.02], [-11.03, -3.52, 19.02], [-10.07, -1.2, 19.42], [-12.47, -5.58, 19.42], [-8.63, -3.26, 19.82], [-13.43, -3.26, 19.82], [-14.39, -8.54, 20.41], [-11.99, -4.16, 20.41], [-15.34, -5.06, 20.99], [-10.55, -5.06, 20.99], [-13.9, -7.12, 21.39], [-11.5, -2.74, 21.39], [-8.15, -4.79, 21.78], [-12.94, -4.79, 21.8], [-9.58, -5.7, 22.42], [-14.38, -5.68, 22.38], [-11.03, -6.56, 23.16], [-8.6, -2.22, 22.99], [-14.83, -4.26, 23.4], [-10.01, -4.26, 23.4], [-13.46, -6.32, 23.78], [-10.99, -1.96, 23.75], [-12.09, -7.25, 24.48], [-9.54, -2.83, 24.42], [-13.05, -3.66, 25.21], [-8.1, -3.64, 25.07], [-11.78, -5.86, 25.62], [-9.11, -1.4, 25.35], [-13.13, -7.97, 25.76], [-10.64, -3.46, 25.71], [-9.64, -0.09, 26.5], [-11.96, -4.33, 26.45], [-8.72, -5.26, 26.87], [-11.12, -4.43, 27.9], [-0.67, 0.96, 27.37], [-12.17, -2.0, 46.7], [-10.38, -3.78, 45.77], [-8.27, -1.42, 45.6], [-8.37, -3.58, 44.9], [-7.13, 0.05, 45.03], [-10.77, -1.41, 44.46], [-6.26, -3.41, 44.29], [-6.91, -0.83, 43.27], [-8.92, -3.13, 42.83], [-9.63, -0.6, 41.88], [-9.89, -5.5, 41.73], [-7.55, -0.39, 41.13], [-8.75, -4.05, 41.13], [-7.64, -2.57, 40.52], [-10.27, -3.12, 40.38], [-8.64, -4.92, 39.39], [-8.21, 0.14, 39.03], [-6.59, -1.66, 38.04], [-9.22, -2.2, 37.9], [-9.31, -4.38, 37.3], [-8.11, -0.73, 37.3], [-11.79, -2.18, 36.69], [-7.22, -4.19, 36.55], [-7.99, -1.61, 35.56], [-9.96, -3.85, 35.2], [-10.74, -1.27, 34.21], [-6.18, -3.27, 34.07], [-8.6, -1.09, 33.54], [-9.85, -4.74, 33.48], [-8.75, -3.27, 32.85], [-6.56, -0.8, 32.74], [-9.74, -5.73, 31.82], [-9.47, -0.68, 31.58], [-7.63, -2.17, 30.37], [-10.37, -2.55, 29.95], [-10.29, -4.81, 29.88], [-9.11, -1.09, 29.74], [-7.75, 0.27, 29.58], [-8.25, -4.39, 29.32], [-8.77, -1.28, 27.81], [-7.37, 0.93, 46.7], [-5.59, -0.86, 45.77], [-3.47, 1.51, 45.6], [-3.58, -0.66, 44.9], [-2.33, 2.98, 45.03], [-5.98, 1.51, 44.46], [-1.47, -0.49, 44.29], [-2.11, 2.09, 43.27], [-4.12, -0.21, 42.83], [-4.84, 2.32, 41.88], [-5.09, -2.58, 41.73], [-2.76, 2.53, 41.13], [-3.96, -1.13, 41.13], [-2.84, 0.35, 40.52], [-5.47, -0.2, 40.38], [-3.84, -2.0, 39.39], [-3.42, 3.07, 39.03], [-1.8, 1.26, 38.04], [-4.42, 0.72, 37.9], [-4.51, -1.46, 37.3], [-3.31, 2.19, 37.3], [-6.99, 0.74, 36.69], [-2.43, -1.26, 36.55], [-3.2, 1.32, 35.56], [-5.17, -0.93, 35.2], [-5.94, 1.65, 34.21], [-1.38, -0.35, 34.07], [-3.89, 1.84, 33.45], [-5.06, -1.79, 33.44], [-3.9, -0.34, 32.87], [-1.78, 2.09, 32.74], [-4.98, -2.6, 31.69], [-4.6, 2.39, 31.29], [-2.66, 0.85, 30.35], [-5.19, -0.02, 30.19], [-5.78, -1.96, 29.2], [-4.29, 1.57, 29.6], [-3.3, 3.16, 29.05], [-3.51, -2.09, 28.79], [-3.82, 0.69, 27.85], [-2.58, 3.85, 46.7], [-15.18, -6.7, 45.77], [-13.06, -4.34, 45.6], [-13.17, -6.5, 44.9], [-11.92, -2.87, 45.03], [-15.57, -4.34, 44.46], [-11.06, -6.34, 44.29], [-11.7, -3.75, 43.27], [-13.71, -6.06, 42.83], [-14.43, -3.53, 41.88], [-0.3, 0.34, 41.73], [-12.35, -3.32, 41.13], [-13.55, -6.97, 41.13], [-12.43, -5.5, 40.52], [-15.06, -6.04, 40.38], [-13.43, -7.85, 39.39], [-13.01, -2.78, 39.03], [-11.39, -4.59, 38.04], [-14.01, -5.13, 37.9], [-14.1, -7.31, 37.3], [-12.9, -3.65, 37.3], [-2.2, 3.67, 36.69], [-12.02, -7.11, 36.55], [-12.79, -4.53, 35.56], [-14.76, -6.77, 35.2], [-15.54, -4.19, 34.21], [-10.97, -6.2, 34.07], [-13.46, -3.99, 33.44], [-14.66, -7.64, 33.48], [-13.51, -6.19, 32.87], [-11.37, -3.83, 32.67], [-14.51, -8.51, 31.74], [-14.21, -3.52, 31.19], [-12.46, -5.18, 30.22], [-15.1, -5.58, 29.67], [-0.55, 0.91, 29.64], [-13.85, -4.1, 29.39], [-12.73, -2.58, 29.06], [-12.9, -7.42, 28.68], [-13.49, -4.62, 27.46]], "relaxed_positions_A": [[-0.26, 0.2, 7.06], [-2.26, 1.26, 8.34], [-4.74, 0.97, 7.15], [-7.64, -3.61, 8.58], [-4.09, 0.77, 8.63], [-8.36, 0.07, 9.16], [-3.38, -0.69, 9.19], [-7.07, -2.06, 9.16], [-4.14, 2.03, 9.79], [-1.02, -0.01, 10.06], [-5.74, 0.1, 9.6], [-2.39, -0.95, 10.69], [-7.22, -0.69, 10.33], [-3.78, -1.84, 11.21], [-15.82, -6.11, 11.11], [-7.65, 0.57, 11.52], [-2.92, 0.54, 11.55], [-6.19, -1.5, 11.67], [-3.84, 2.89, 12.06], [-4.83, -2.39, 12.52], [-2.37, 1.99, 12.52], [-5.75, 1.09, 13.11], [-0.96, 1.09, 13.11], [-4.31, -0.97, 13.51], [-1.91, 3.41, 13.51], [-5.75, -3.03, 13.91], [-3.35, 1.35, 13.91], [-7.19, -3.93, 14.5], [-4.8, 0.45, 14.5], [-1.44, -0.45, 15.08], [-6.24, -0.45, 15.08], [-5.28, 1.87, 15.48], [-7.68, -2.51, 15.48], [-3.84, -0.19, 15.88], [-8.63, -0.19, 15.88], [-2.4, -1.09, 16.47], [-7.19, -1.09, 16.47], [-3.35, 2.4, 17.05], [-5.75, -1.99, 17.05], [-1.91, 0.34, 17.45], [-6.71, 0.34, 17.45], [-3.35, -1.72, 17.85], [-8.15, -1.72, 17.85], [-4.8, -2.62, 18.44], [-2.4, 1.76, 18.44], [-6.24, -3.52, 19.02], [-3.84, 0.86, 19.02], [-2.88, 3.19, 19.42], [-5.28, -1.2, 19.42], [-1.44, 1.13, 19.82], [-6.24, 1.13, 19.82], [-7.19, -4.16, 20.41], [-4.8, 0.23, 20.41], [-8.15, -0.68, 20.99], [-3.35, -0.68, 20.99], [-6.71, -2.74, 21.39], [-4.31, 1.65, 21.39], [-0.97, -0.4, 21.79], [-5.73, -0.43, 21.79], [-2.42, -1.31, 22.37], [-7.17, -1.32, 22.39], [-3.81, -2.2, 23.06], [-1.48, 2.23, 22.87], [-7.6, 0.12, 23.36], [-2.94, 0.16, 23.25], [-6.19, -1.95, 23.8], [-3.83, 2.5, 23.75], [-4.8, -2.88, 24.43], [-2.4, 1.56, 24.23], [-5.66, 0.75, 25.09], [-0.93, 0.62, 24.62], [-4.33, -1.48, 25.53], [-1.81, 2.88, 25.32], [-8.05, 0.71, 25.73], [-3.21, 0.81, 25.61], [-0.32, -0.14, 26.07], [-4.62, 0.06, 26.33], [-3.99, 3.19, 26.45], [-5.85, -0.53, 27.34], [-7.0, -3.13, 27.56], [-7.45, -4.18, 7.06], [-9.45, -3.13, 8.34], [-11.93, -3.41, 7.15], [-0.45, 0.78, 8.58], [-11.29, -3.61, 8.63], [-15.56, -4.31, 9.16], [-10.58, -5.08, 9.19], [-14.26, -6.45, 9.16], [-11.33, -2.35, 9.79], [-8.21, -4.39, 10.06], [-12.93, -4.29, 9.6], [-9.58, -5.33, 10.69], [-14.42, -5.07, 10.33], [-10.97, -6.22, 11.21], [-8.62, -1.73, 11.11], [-14.84, -3.81, 11.52], [-10.11, -3.84, 11.55], [-13.38, -5.88, 11.67], [-11.04, -1.5, 12.06], [-12.02, -6.78, 12.52], [-9.56, -2.39, 12.52], [-12.94, -3.3, 13.11], [-8.15, -3.3, 13.11], [-11.5, -5.36, 13.51], [-9.11, -0.97, 13.51], [-12.94, -7.42, 13.91], [-10.55, -3.03, 13.91], [-14.39, -8.32, 14.5], [-11.99, -3.93, 14.5], [-8.63, -4.83, 15.08], [-13.43, -4.83, 15.08], [-12.47, -2.51, 15.48], [-14.87, -6.89, 15.48], [-11.03, -4.57, 15.88], [-15.83, -4.57, 15.88], [-9.59, -5.47, 16.47], [-14.39, -5.47, 16.47], [-10.55, -1.99, 17.05], [-12.94, -6.37, 17.05], [-9.11, -4.05, 17.45], [-13.9, -4.05, 17.45], [-10.55, -6.11, 17.85], [-15.34, -6.11, 17.85], [-11.99, -7.01, 18.44], [-9.59, -2.62, 18.44], [-13.43, -7.91, 19.02], [-11.03, -3.52, 19.02], [-10.07, -1.2, 19.42], [-12.47, -5.58, 19.42], [-8.63, -3.26, 19.82], [-13.43, -3.26, 19.82], [-14.39, -8.54, 20.41], [-11.99, -4.16, 20.41], [-15.34, -5.06, 20.99], [-10.55, -5.06, 20.99], [-13.9, -7.12, 21.39], [-11.5, -2.74, 21.39], [-8.15, -4.8, 21.78], [-12.94, -4.79, 21.81], [-9.58, -5.7, 22.41], [-14.38, -5.68, 22.36], [-11.03, -6.56, 23.15], [-8.6, -2.21, 22.99], [-14.85, -4.26, 23.38], [-10.04, -4.28, 23.4], [-13.47, -6.32, 23.78], [-11.0, -1.97, 23.74], [-12.1, -7.26, 24.45], [-9.55, -2.84, 24.39], [-13.06, -3.7, 25.18], [-8.12, -3.66, 25.06], [-11.76, -5.88, 25.61], [-9.15, -1.41, 25.34], [-13.15, -7.99, 25.74], [-10.67, -3.46, 25.67], [-9.63, -0.08, 26.47], [-11.98, -4.35, 26.4], [-8.7, -5.21, 26.92], [-11.14, -4.45, 27.86], [-0.66, 0.95, 27.35], [-12.16, -1.98, 46.67], [-10.37, -3.76, 45.75], [-8.26, -1.4, 45.57], [-8.36, -3.56, 44.88], [-7.12, 0.07, 45.0], [-10.76, -1.4, 44.44], [-6.25, -3.4, 44.26], [-6.9, -0.81, 43.24], [-8.91, -3.12, 42.81], [-9.62, -0.59, 41.85], [-9.88, -5.48, 41.7], [-7.54, -0.38, 41.1], [-8.74, -4.03, 41.1], [-7.63, -2.56, 40.5], [-10.26, -3.1, 40.36], [-8.63, -4.91, 39.37], [-8.2, 0.16, 39.0], [-6.58, -1.65, 38.02], [-9.21, -2.19, 37.87], [-9.3, -4.37, 37.27], [-8.09, -0.72, 37.27], [-11.78, -2.16, 36.67], [-7.21, -4.17, 36.52], [-7.98, -1.59, 35.54], [-9.95, -3.83, 35.17], [-10.73, -1.25, 34.18], [-6.17, -3.26, 34.04], [-8.58, -1.07, 33.52], [-9.84, -4.72, 33.45], [-8.74, -3.26, 32.84], [-6.55, -0.78, 32.72], [-9.75, -5.67, 31.77], [-9.44, -0.69, 31.57], [-7.56, -2.14, 30.36], [-10.3, -2.54, 29.91], [-10.2, -4.83, 29.76], [-9.05, -1.07, 29.73], [-7.71, 0.3, 29.58], [-8.16, -4.35, 29.35], [-8.72, -1.22, 27.8], [-7.36, 0.94, 46.67], [-5.58, -0.84, 45.75], [-3.46, 1.52, 45.57], [-3.57, -0.64, 44.88], [-2.32, 2.99, 45.0], [-5.97, 1.53, 44.44], [-1.46, -0.48, 44.26], [-2.1, 2.11, 43.24], [-4.11, -0.19, 42.81], [-4.83, 2.33, 41.85], [-5.08, -2.56, 41.7], [-2.75, 2.55, 41.1], [-3.95, -1.11, 41.1], [-2.83, 0.37, 40.5], [-5.46, -0.18, 40.36], [-3.83, -1.98, 39.37], [-3.41, 3.08, 39.0], [-1.79, 1.27, 38.02], [-4.41, 0.73, 37.87], [-4.5, -1.44, 37.27], [-3.3, 2.21, 37.27], [-6.98, 0.76, 36.67], [-2.42, -1.25, 36.52], [-3.19, 1.33, 35.54], [-5.16, -0.91, 35.17], [-5.93, 1.67, 34.18], [-1.37, -0.33, 34.04], [-3.89, 1.85, 33.42], [-5.05, -1.78, 33.42], [-3.89, -0.33, 32.85], [-1.77, 2.11, 32.73], [-4.95, -2.58, 31.68], [-4.58, 2.37, 31.27], [-2.65, 0.8, 30.34], [-5.18, -0.04, 30.17], [-5.75, -1.96, 29.11], [-4.26, 1.54, 29.57], [-3.23, 3.1, 29.05], [-3.47, -2.1, 28.77], [-3.79, 0.69, 27.84], [-2.57, 3.86, 46.67], [-15.17, -6.69, 45.75], [-13.05, -4.32, 45.57], [-13.16, -6.48, 44.88], [-11.91, -2.85, 45.0], [-15.56, -4.32, 44.44], [-11.05, -6.32, 44.26], [-11.69, -3.74, 43.24], [-13.7, -6.04, 42.81], [-14.42, -3.51, 41.85], [-0.29, 0.36, 41.7], [-12.34, -3.3, 41.1], [-13.54, -6.95, 41.1], [-12.42, -5.48, 40.5], [-15.05, -6.03, 40.36], [-13.42, -7.83, 39.37], [-13.0, -2.76, 39.0], [-11.38, -4.57, 38.02], [-14.0, -5.11, 37.87], [-14.09, -7.29, 37.27], [-12.89, -3.64, 37.27], [-2.19, 3.68, 36.67], [-12.01, -7.09, 36.52], [-12.78, -4.51, 35.54], [-14.75, -6.75, 35.17], [-15.52, -4.18, 34.18], [-10.96, -6.18, 34.04], [-13.45, -3.96, 33.41], [-14.64, -7.63, 33.45], [-13.51, -6.17, 32.84], [-11.37, -3.8, 32.67], [-14.49, -8.5, 31.72], [-14.15, -3.55, 31.18], [-12.39, -5.18, 30.18], [-15.01, -5.63, 29.7], [-0.56, 0.87, 29.59], [-13.81, -4.14, 29.38], [-12.71, -2.6, 29.02], [-12.88, -7.49, 28.7], [-13.5, -4.64, 27.45]], "largest_force_eV_per_A": 0.176}, "notes_on_the_results": {"warnings": ["The interface has rearranged, moving an atom of F in AlF₃ by 2.6 Å. The work includes that, and another search could end elsewhere."]}, "run_times": ["structure search with the learned potential PET-MAD and D3 (280 atoms): 1,357 s on 16 vCPUs (Intel Xeon).", "r²SCAN+rVV10 potentials and edges of a bulk crystal in our DFT code, 2 runs (8 atoms): 9 to 10 s each on 16 vCPUs (AMD EPYC, Intel Xeon).", "HSE06 band edges of a bulk crystal in our DFT code, 2 runs (8 atoms): 7 to 10 s each on 16 vCPUs (AMD EPYC, Intel Xeon).", "r²SCAN+rVV10 relaxation of a slab in our DFT code, 3 runs (120 to 280 atoms): 118 to 3,892 s each on 16 vCPUs (AMD EPYC, Intel Xeon).", "r²SCAN+rVV10 single point of a slab in our DFT code, 3 runs (120 to 280 atoms): 53 to 390 s each on 16 vCPUs (AMD EPYC, Intel Xeon)."]}